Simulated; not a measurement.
{"material": "C2/c Pd₅B₂(100) on Pmc2₁ AlInN₂(010) [wurtzite (10-10)]", "family": "metals on semiconductors and insulators", "design": {"substrate": "AlInN2", "film": "Pd5B2", "fit": 1}, "method": "One abrupt interface between two stoichiometric slabs in vacuum, at 0 K, with the film strained to the substrate. Indices are on the axes of each space group's standard setting. Each crystal was relaxed beforehand in r²SCAN+rVV10 in VASP. The learned potential PET-MAD ranked its faces and endings, and with D3 chose the arrangement, and but for magnetic metals and some other magnets set the film's thinning and inner displacements and each slab's far face, which DFT holds as they are. r²SCAN+rVV10 in our DFT code (PAW, 480 eV, dipole correction) relaxed up to 6 Å on each side of the interface, and the same atoms of each slab alone, for up to three pairs of endings. The values are those of the pair with the highest work of separation less the cost of its two cuts, which is the potential's less what the bare slabs gain in DFT. Band edges are those of the unstrained bulk crystals in HSE06, plus any spin–orbit shift from r²SCAN in VASP, lined up by the atoms' potentials in each slab's middle, and followed to the interface along any field there.", "check_against_measurements": {"summary": "The barriers were compared with published measurements on 249 pairs, whatever face was measured and with a pair's two barriers related by its measured gap, and were 0.45 eV off for electrons and 0.53 for holes (root mean square), with the largest misses on wide gaps. Their differences between two substrates under one metal beat predicting none, though for electrons only narrowly without the gaps of over 5 eV, but those between two metals on one substrate didn't: they were 0.44 eV off against 0.38, though 70% of those measured at 0.2 eV or more had the right sign. The works were compared with those of 62 pairs, mostly from liquid drops on ceramics or glass and then raised by 28% (the median by which the solid metals' calculated surface energies exceed their liquids' measured surface tensions), and were 0.76 J/m² too high on average, most of all on nitrides, SiC and diamond, and their differences were worse than predicting none (1.04 against 0.54 J/m²). The dipole is unchecked. Where two metals' barriers were calculated to differ by 0.65 eV or more, the measured difference was typically a third of that, so a ranking of metals is the calculation's, and may not hold in real contacts. The 25 electron barriers that were calculated at 0.6 eV or less, with 1.5 eV or more for holes, were 0.5 eV too low on average. About a fifth of the library was added after this comparison: most of its magnets, ordered alloys and semimetals, every crystal of over 24 atoms, and those with Pr, Nd or a noble gas. Eleven electron barriers with those metals, seven of them Cr's, were then 0.77 eV off, or 0.43 without Cr on BN, which was 2.2 eV too low. Three more were stopped unfinished.", "properties": {"electron barrier": {"bar": "missed, with an error in a change of substrate of 0.63 eV, against a bar of 0.40 and 1.31 for predicting no change", "least_change_taken_as_resolved": "0.65 eV"}, "hole barrier": {"bar": "missed, with an error in a change of substrate of 0.80 eV, against a bar of 0.40 and 1.71 for predicting no change", "least_change_taken_as_resolved": "0.8 eV"}}, "failed": {"a barrier's change between two metals on one substrate": "an error of 0.44 eV, against a bar of 0.40 and 0.38 for predicting no change", "work of separation": "an error in a change of 1.04 J/m², against a bar of 0.45 and 0.54 for predicting no change"}}, "warnings": ["AlInN₂ is a small ordered cell, which stands for a crystal whose mixed atoms are usually disordered. Its gap and band edges may differ from a random one's by a few tenths of an eV.", "Nothing tests whether the two crystals would react, or whether this interface could be grown. Other faces, endings or oxygen contents can give very different values."], "caution": "Some of these results are doubtful; see the notes after them.", "substrate": {"formula": "AlInN2", "space_group": "Pmc2_1", "lattice_lengths_A": [3.288, 5.762, 5.368], "face": "(010)", "cells_in_the_ending": 1, "outer_planes_before_relaxing": "InN, AlN at 1.0 Å, AlN at 2.7 Å", "hse06_gap_eV": 2.51, "r2scan_rvv10_gap_without_spin_orbit_coupling_eV": 1.75, "spin_orbit_coupling_included": true, "bare_ionisation_energy_eV": 6.04, "bare_electron_affinity_eV": 3.53}, "film": {"formula": "Pd5B2", "space_group": "C2/c", "lattice_lengths_A": [12.818, 4.963, 5.477], "face": "(100)", "cells_in_the_ending": 1, "outer_planes_before_relaxing": "Pd₂B₂, Pd₂ at 1.5 Å, Pd₂ at 2.4 Å", "note": "The lattice lengths are the unstrained crystal's, and the bare levels the strained film's.", "bare_work_function_eV": 4.82}, "fit": "2 cells of Pd₅B₂(100) on 3 of AlInN₂(010), with [001] along [001], in 53.0 Å² and 152 atoms; the film is strained by −0.6% and −2.0% in the plane and +1.5% along its normal", "values": {"electron_barrier_eV": 0.88, "hole_barrier_eV": 1.63, "work_of_separation_J_per_m2": 2.57, "shortest_distance_across_A": 1.38, "interface_dipole_eV": 0.42}, "standard_errors": {}, "definitions": {"electron_barrier_eV": "The substrate's conduction edge less the Fermi level.", "hole_barrier_eV": "The Fermi level less the substrate's valence edge.", "work_of_separation_J_per_m2": "The energy to part the interface into two relaxed slabs, with the film still strained.", "shortest_distance_across_A": "The shortest distance between an atom of the substrate and one of the film.", "interface_dipole_eV": "How far joining raises the film's levels against the substrate's, from where a common vacuum level puts them."}, "search": ["the learned potential PET-MAD, with D3's dispersion, relaxed 48 placings of 3 pairs of endings, and has a work of separation of 2.50 J/m² for this one", "AlInN₂ ends, before relaxing and in one cell of its face, in InN, AlN at 1.0 Å, AlN at 2.7 Å", "Pd₅B₂ ends, before relaxing and in one cell of its face, in Pd₂B₂, Pd₂ at 1.5 Å, Pd₂ at 2.4 Å", "AlInN₂'s indices are on its ordered cell's axes, and its (010) is the (10-10) face of its parent wurtzite"], "other_endings": ["in the same DFT with Pd₅B₂ ending in Pd₂, Pd₂B₂ at 1.3 Å, Pd₂ at 2.7 Å, which ranks 0.42 J/m² behind: electron barrier 0.95 eV, hole barrier 1.57 eV, dipole −0.03 eV and work of separation 2.13 J/m² (its joined cell's furthest atom, of Pd, moved 0.57 Å)", "in the same DFT with Pd₅B₂ ending in Pd₂, Pd₂B₂ at 1.4 Å, Pd₂ at 2.7 Å, which ranks 0.50 J/m² behind: electron barrier 1.04 eV, hole barrier 1.48 eV, dipole −0.30 eV and work of separation 2.09 J/m² (its joined cell's furthest atom, of B, moved 0.40 Å)"], "bonding": "shortest distance across 1.38 Å (B–N, the film's atom first); contacts within 1.17 times their covalent radii and 0.7 Å of both atoms' shortest: B–N 1.9 per nm² at 1.38 Å, Pd–N 3.8 per nm² at 2.15–2.20 Å, Pd–In 9.4 per nm² at 2.59–3.13 Å", "structure": {"cell_A": [[0.0, 5.368, 0.0], [-9.864, 0.0, 0.0], [0.0, 0.0, 48.0]], "symbols": "In N Al N N Al N In In N Al N N Al N In In N Al N N Al N In In N Al N N Al N In In N Al N N Al N In In N Al N N Al N In In N Al N N Al N In In N Al N N Al N In In N Al N N Al N In In N Al N N Al N In In N Al N N Al N In In N Al N N Al N In Pd Pd Pd Pd B B Pd Pd Pd Pd B B Pd Pd Pd Pd Pd Pd B B Pd Pd Pd Pd B B Pd Pd Pd Pd Pd Pd B B Pd Pd Pd Pd B B Pd Pd Pd Pd Pd Pd B B Pd Pd Pd Pd B B Pd Pd", "substrate_atoms": 96, "positions_from_the_learned_potential_A": [[-6.58, 5.17, 6.86], [-6.58, 3.13, 6.7], [-4.93, 2.66, 7.48], [-4.93, 0.78, 7.72], [-4.93, 3.48, 9.25], [-4.93, 5.35, 9.46], [-6.58, 0.51, 10.28], [-6.58, 2.69, 10.34], [-6.58, 5.36, 12.37], [-6.58, 3.18, 12.45], [-4.93, 2.67, 13.31], [-4.93, 0.8, 13.47], [-4.93, 3.48, 15.01], [-4.93, 5.36, 15.16], [-6.58, 0.5, 16.03], [-6.58, 2.68, 16.11], [-6.58, 5.36, 18.13], [-6.58, 3.18, 18.21], [-4.93, 2.67, 19.08], [-4.93, 0.8, 19.23], [-4.93, 3.48, 20.77], [-4.93, 5.36, 20.93], [-6.58, 0.5, 21.79], [-6.58, 2.68, 21.87], [-6.57, 5.36, 23.87], [-6.57, 3.19, 23.96], [-4.93, 2.67, 24.82], [-4.93, 0.8, 24.94], [-4.93, 3.5, 26.5], [-4.86, 0.0, 26.62], [-6.56, 0.51, 27.51], [-6.57, 2.95, 27.74], [-3.29, 5.17, 6.86], [-3.29, 3.13, 6.7], [-1.64, 2.66, 7.48], [-1.65, 0.78, 7.72], [-1.65, 3.48, 9.25], [-1.64, 5.35, 9.46], [-3.29, 0.51, 10.28], [-3.29, 2.69, 10.34], [-3.29, 5.36, 12.37], [-3.29, 3.18, 12.45], [-1.64, 2.67, 13.31], [-1.64, 0.8, 13.47], [-1.64, 3.48, 15.01], [-1.64, 5.36, 15.16], [-3.29, 0.5, 16.03], [-3.29, 2.68, 16.11], [-3.29, 5.36, 18.13], [-3.29, 3.18, 18.21], [-1.64, 2.67, 19.08], [-1.64, 0.8, 19.23], [-1.64, 3.48, 20.77], [-1.64, 5.36, 20.93], [-3.29, 0.5, 21.79], [-3.29, 2.68, 21.87], [-3.28, 5.36, 23.88], [-3.29, 3.19, 23.96], [-1.67, 2.67, 24.84], [-1.65, 0.79, 25.01], [-1.7, 3.47, 26.55], [-1.66, 5.35, 26.74], [-3.3, 0.54, 27.54], [-3.33, 2.7, 27.74], [-0.0, 5.17, 6.86], [-0.0, 3.13, 6.7], [-8.22, 2.66, 7.48], [-8.22, 0.78, 7.72], [-8.22, 3.48, 9.25], [-8.22, 5.35, 9.46], [-0.0, 0.51, 10.28], [-0.0, 2.69, 10.34], [0.0, 5.36, 12.37], [0.0, 3.18, 12.45], [-8.22, 2.67, 13.31], [-8.22, 0.8, 13.47], [-8.22, 3.48, 15.01], [-8.22, 5.36, 15.16], [0.0, 0.5, 16.03], [0.0, 2.68, 16.11], [0.0, 5.36, 18.13], [0.0, 3.18, 18.21], [-8.22, 2.67, 19.08], [-8.22, 0.8, 19.23], [-8.22, 3.48, 20.77], [-8.22, 5.36, 20.93], [0.0, 0.5, 21.79], [0.0, 2.68, 21.87], [-0.01, 0.0, 23.89], [-0.0, 3.19, 23.99], [-8.2, 2.67, 24.81], [-8.21, 0.79, 24.96], [-8.19, 3.49, 26.51], [-8.24, 5.37, 26.64], [-9.84, 0.49, 27.47], [-9.86, 2.66, 27.5], [-2.05, 3.02, 41.3], [-7.75, 0.34, 41.3], [-0.39, 4.93, 40.12], [-9.4, 2.25, 40.12], [-1.51, 1.42, 40.0], [-8.29, 4.11, 40.0], [-2.08, 2.96, 38.62], [-7.71, 0.27, 38.62], [-0.32, 1.04, 37.66], [-9.48, 3.73, 37.66], [-0.96, 2.62, 36.42], [-8.84, 5.3, 36.41], [-1.97, 4.5, 36.19], [-7.83, 1.82, 36.19], [-9.49, 3.73, 34.94], [-0.31, 1.04, 34.94], [-7.82, 0.28, 33.65], [-1.99, 2.94, 33.73], [-8.81, 2.18, 33.58], [-0.95, 4.79, 33.48], [-9.24, 3.76, 32.22], [-0.27, 1.04, 32.27], [-7.77, 1.8, 30.87], [-2.03, 4.47, 31.36], [-8.66, 3.52, 30.2], [-1.31, 0.73, 30.41], [-9.54, 5.32, 29.54], [-0.71, 2.65, 29.97], [-6.99, 3.02, 41.3], [-2.81, 0.34, 41.3], [-5.33, 4.93, 40.12], [-4.47, 2.25, 40.12], [-6.44, 1.42, 40.0], [-3.36, 4.11, 40.0], [-7.01, 2.96, 38.62], [-2.78, 0.27, 38.62], [-5.25, 1.04, 37.66], [-4.54, 3.73, 37.66], [-5.89, 2.62, 36.42], [-3.91, 5.3, 36.41], [-6.9, 4.5, 36.19], [-2.9, 1.82, 36.19], [-4.55, 3.73, 34.94], [-5.24, 1.04, 34.94], [-2.89, 0.27, 33.76], [-6.87, 2.95, 33.58], [-3.98, 2.11, 33.41], [-5.9, 4.82, 33.61], [-4.58, 3.73, 32.17], [-5.42, 0.95, 32.24], [-2.94, 1.7, 31.28], [-6.83, 4.52, 30.36], [-3.5, 3.4, 30.28], [-6.24, 0.47, 28.86], [-4.08, 5.16, 29.47], [-5.27, 2.25, 29.86]], "relaxed_positions_A": [[-6.58, 5.17, 6.86], [-6.58, 3.13, 6.7], [-4.93, 2.66, 7.48], [-4.93, 0.78, 7.72], [-4.93, 3.48, 9.25], [-4.93, 5.35, 9.46], [-6.58, 0.51, 10.28], [-6.58, 2.69, 10.34], [-6.58, 5.36, 12.37], [-6.58, 3.18, 12.45], [-4.93, 2.67, 13.31], [-4.93, 0.8, 13.47], [-4.93, 3.48, 15.01], [-4.93, 5.36, 15.16], [-6.58, 0.5, 16.03], [-6.58, 2.68, 16.11], [-6.58, 5.36, 18.13], [-6.58, 3.18, 18.21], [-4.93, 2.67, 19.08], [-4.93, 0.8, 19.23], [-4.93, 3.48, 20.77], [-4.93, 5.36, 20.93], [-6.58, 0.5, 21.79], [-6.58, 2.68, 21.87], [-6.58, 5.37, 23.88], [-6.58, 3.2, 23.96], [-4.95, 2.7, 24.85], [-4.96, 0.82, 24.97], [-4.96, 3.54, 26.54], [-4.9, 0.05, 26.66], [-6.61, 0.54, 27.56], [-6.58, 2.99, 27.84], [-3.29, 5.17, 6.86], [-3.29, 3.13, 6.7], [-1.64, 2.66, 7.48], [-1.65, 0.78, 7.72], [-1.65, 3.48, 9.25], [-1.64, 5.35, 9.46], [-3.29, 0.51, 10.28], [-3.29, 2.69, 10.34], [-3.29, 5.36, 12.37], [-3.29, 3.18, 12.45], [-1.64, 2.67, 13.31], [-1.64, 0.8, 13.47], [-1.64, 3.48, 15.01], [-1.64, 5.36, 15.16], [-3.29, 0.5, 16.03], [-3.29, 2.68, 16.11], [-3.29, 5.36, 18.13], [-3.29, 3.18, 18.21], [-1.64, 2.67, 19.08], [-1.64, 0.8, 19.23], [-1.64, 3.48, 20.77], [-1.64, 5.36, 20.93], [-3.29, 0.5, 21.79], [-3.29, 2.68, 21.87], [-3.3, 5.38, 23.9], [-3.31, 3.2, 23.97], [-1.67, 2.69, 24.84], [-1.65, 0.81, 24.97], [-1.68, 3.51, 26.53], [-1.66, 5.4, 26.7], [-3.31, 0.61, 27.46], [-3.31, 2.76, 27.72], [-0.0, 5.17, 6.86], [-0.0, 3.13, 6.7], [-8.22, 2.66, 7.48], [-8.22, 0.78, 7.72], [-8.22, 3.48, 9.25], [-8.22, 5.35, 9.46], [-0.0, 0.51, 10.28], [-0.0, 2.69, 10.34], [0.0, 5.36, 12.37], [0.0, 3.18, 12.45], [-8.22, 2.67, 13.31], [-8.22, 0.8, 13.47], [-8.22, 3.48, 15.01], [-8.22, 5.36, 15.16], [0.0, 0.5, 16.03], [0.0, 2.68, 16.11], [0.0, 5.36, 18.13], [0.0, 3.18, 18.21], [-8.22, 2.67, 19.08], [-8.22, 0.8, 19.23], [-8.22, 3.48, 20.77], [-8.22, 5.36, 20.93], [0.0, 0.5, 21.79], [0.0, 2.68, 21.87], [-0.01, 0.01, 23.89], [-0.0, 3.2, 23.99], [-8.2, 2.69, 24.83], [-8.21, 0.81, 24.96], [-8.18, 3.5, 26.54], [-8.27, 5.38, 26.64], [-9.86, 0.54, 27.46], [-9.86, 2.7, 27.57], [-2.04, 2.9, 41.34], [-7.73, 0.22, 41.34], [-0.38, 4.81, 40.15], [-9.38, 2.13, 40.15], [-1.49, 1.3, 40.04], [-8.27, 3.99, 40.04], [-2.06, 2.84, 38.66], [-7.69, 0.15, 38.66], [-0.3, 0.93, 37.7], [-9.46, 3.61, 37.7], [-0.94, 2.5, 36.45], [-8.82, 5.18, 36.45], [-1.95, 4.38, 36.23], [-7.81, 1.7, 36.23], [-9.47, 3.61, 34.98], [-0.29, 0.92, 34.98], [-7.79, 0.16, 33.72], [-1.98, 2.82, 33.81], [-8.79, 2.05, 33.62], [-0.89, 4.7, 33.52], [-9.16, 3.61, 32.21], [-0.15, 0.92, 32.25], [-7.66, 1.67, 30.47], [-1.95, 4.33, 31.53], [-8.67, 3.45, 30.17], [-1.51, 0.51, 30.28], [-9.61, 5.19, 29.53], [-0.72, 2.49, 30.04], [-6.97, 2.9, 41.34], [-2.8, 0.22, 41.34], [-5.31, 4.81, 40.15], [-4.45, 2.13, 40.15], [-6.42, 1.3, 40.04], [-3.34, 3.99, 40.04], [-7.0, 2.84, 38.66], [-2.76, 0.15, 38.66], [-5.23, 0.93, 37.7], [-4.53, 3.61, 37.7], [-5.88, 2.5, 36.45], [-3.89, 5.18, 36.45], [-6.88, 4.38, 36.23], [-2.88, 1.7, 36.23], [-4.54, 3.61, 34.98], [-5.23, 0.92, 34.98], [-2.86, 0.16, 33.84], [-6.85, 2.85, 33.63], [-3.98, 2.0, 33.47], [-5.88, 4.73, 33.59], [-4.56, 3.66, 32.21], [-5.44, 0.91, 32.27], [-2.88, 1.62, 31.44], [-6.8, 4.37, 30.35], [-3.42, 3.32, 30.36], [-6.69, 0.52, 28.94], [-3.37, 5.13, 29.43], [-5.06, 2.12, 29.86]], "largest_force_eV_per_A": 0.057}, "notes_on_the_results": {"known_limit": "Under AlInN₂(010), the ordered cell's planes have unlike shares of its two mixed elements, where a random alloy's are alike. So the bare levels and the values there belong to that ordering and ending, and needn't be the alloy's. Against measurements of liquid metals on crystals with a gap, this method's works of separation did worse than predicting no change. They are those of ideal, clean faces, and can be many times the measured ones, above all on diamond, SiC and nitrides."}, "run_times": ["structure search with the learned potential PET-MAD and D3 (152 atoms): 525 s on 16 vCPUs (AMD EPYC).", "r²SCAN+rVV10 potentials and edges of a bulk crystal in our DFT code (8 atoms): 5 s on 16 vCPUs (AMD EPYC).", "HSE06 band edges of a bulk crystal in our DFT code (8 atoms): 9 s on 16 vCPUs (AMD EPYC).", "r²SCAN+rVV10 relaxation of a slab in our DFT code, 7 runs (56 to 152 atoms): 42 to 1,339 s each on 16 vCPUs (AMD EPYC, Intel Xeon).", "r²SCAN+rVV10 single point of a slab in our DFT code, 7 runs (56 to 152 atoms): 47 to 902 s each on 16 vCPUs (AMD EPYC, Intel Xeon)."]}